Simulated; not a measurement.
{"property": "nucleation of a metal on a surface: a small cluster, flat against heaped", "metal": "Bi", "atoms": 5, "substrate": "Ru(0001), with a quarter layer of O in hcp hollows (2×2)", "series": ["Bi clusters on Ru(0001), with a quarter layer of O in hcp hollows (2×2), by the number of atoms", "Clusters of 5 atoms on Ru(0001), with a quarter layer of O in hcp hollows (2×2), by the metal", "Clusters of 5 Bi atoms, by the substrate"], "slab": "The slab was cut from the bulk crystal, with 4 atomic layers. The lowest 2 are held at the bulk's places. Its cell has 68 atoms.", "method": "Plane-wave PAW DFT, with a dipole correction, a 3×3 k-mesh and 0.15 eV of Gaussian smearing, from which the energies are extrapolated to none. r²SCAN+rVV10 (cutoff 570 eV) chose the structures. RPBE (510 eV) and PBEsol (510 eV) relaxed those again wherever they give a value, with no wider search. All are on r²SCAN+rVV10's lattice. In the DFT code each final energy had a search for lower electronic states with collinear spins, which doesn't try every magnetic order. There is no spin–orbit, zero-point or thermal term, and no vibrations were calculated. The free atom is in each method's lowest state, which needn't be the real atom's.", "search": "The learned potentials PET-MAD-S v1.6.0 and PET-OMat-S v1.0.0 (with D3) and a third one relaxed 470 random, grown and altered starts, and any that split or came within 4.3 Å of its periodic image was dropped. r²SCAN+rVV10 at 450 eV on a 2×2 k-mesh shifted off Γ began to relax 17 of their low structures, and went on with 5, of which 3 had the full settings. A potential also chose some of the relaxations' steps, but every structure here ends on DFT's own forces (at most 0.06 eV/Å, or 0.08 in the other relaxed methods).", "definitions": "A cluster is heaped if an atom sits on top of others, or stands over 1.2 Å above one and clearly further from the slab, so an upright one counts. Any other is called flat, and can be tilted, puckered or even three-dimensional. Either may be a saddle. One under which a bond of the slab has parted counts apart, as reacted. Reactions, alloying and defects weren't searched for. But for their difference, the energies are of the lower of flat and heaped, and a positive binding is a gain.", "known_errors": "This method missed our own marks against measurements. In r²SCAN+rVV10, dimers' binding on metals had a median error of 47% (0.09 eV; always guessing the measured median gives 34%), too strong in 6 of 14, with the right sign in 10 of 11 changes over 0.1 eV. Lone atoms' binding, nearly all on metals, had a median error of 26% (0.53 eV; always guessing the measured median gives 15%), too strong in 21 of 26, with the right sign in 48 of 62 changes over 0.1 eV. Whether the flat cluster of six is the lower gave the observed wetting in 50 of 59 pairs, and wrongly said 'wets' in 9 and 'does not wet' in 0, while guessing that metals alone are wetted gets 50. No nitride, silica or passivated face was among these. A search of twice the effort from another seed, on 25 random pairs of this sort, ended over 0.1 eV lower for 8 of 129 structures and as much higher for 1 (by at most 1.2 eV, or 11% of that one's binding against free atoms). It found 6 forms that the first hadn't, and missed 3. With a denser mesh (and a metal one layer thicker) or a wider sheet, the binding per atom of 12 clusters of four against free atoms moved by at most 0.09 eV (2%). Heaped less flat moved by at most 0.11 eV (10% of its mean size), but for one case whose new search missed the lowest heap, by 2.0 eV.", "doubts": ["Some of these results are doubtful; see the notes after them."], "energies_eV": {"heaped less flat, for the whole cluster (positive if flat is lower)": {"r²SCAN+rVV10": 1.57, "RPBE": 1.07, "PBEsol": 1.53}, "binding per atom, against lone adatoms": {"r²SCAN+rVV10": -0.24, "RPBE": -0.33, "PBEsol": -0.23}, "binding of the last atom, against a lone adatom": {"r²SCAN+rVV10": -0.44, "RPBE": -0.67, "PBEsol": -0.34}, "binding per atom, against free atoms": {"r²SCAN+rVV10": 3.48, "RPBE": 2.68, "PBEsol": 3.83}, "binding against two clusters, of 3 and 2 atoms": {"r²SCAN+rVV10": -0.87, "RPBE": -1.03, "PBEsol": -0.87}}, "agreement_on_the_sign": {"heaped less flat, for the whole cluster (positive if flat is lower)": "all 3 methods agree", "binding per atom, against lone adatoms": "all 3 methods agree"}, "structures_in_r²SCAN+rVV10": {"surface_cell_ang": [[10.79, 0.0], [-5.39, 9.34]], "flat": {"shape": "planar", "raised_atoms": 0, "distances_between_neighbours_ang": [3.04, 3.16, 3.22, 3.25, 3.39], "each_atom's_nearest_in_the_slab_ang": ["Ru 2.79, Ru 2.81, Ru 2.88, O 3.05", "Ru 2.64, Ru 2.85, Ru 2.90", "Ru 2.71, Ru 2.81, Ru 2.84, O 3.01", "Ru 2.65, O 2.79, Ru 2.86, Ru 2.94", "Ru 2.66, O 2.87, Ru 2.88"], "heights_over_the_clean_slab's_highest_atom_but_H_ang": [1.29, 1.17, 1.19, 1.17, 1.28], "largest_move_of_a_slab_atom_but_H_ang": 0.23, "bader_charge_e": 1.48, "atoms'_Hirshfeld_moments_muB": [0.0, 0.0, 0.0, 0.0, 0.0], "moment_of_the_cell_muB": 0.0, "work_function_eV": 3.98, "binding_within_the_cluster_lifted_off_and_frozen_eV": 5.83, "binding_of_that_frozen_cluster_to_the_slab_eV": 11.6, "distance_to_its_periodic_image_ang": 4.4, "atoms_from_its_middle_ang": ["Bi -0.50 -1.20 0.07", "Bi -3.76 -1.22 -0.05", "Bi -1.98 1.67 -0.03", "Bi 3.59 1.82 -0.05", "Bi 2.65 -1.07 0.06"], "nearest_slab_atoms_ang": ["Ru -4.66 -1.80 -2.46", "Ru 3.46 2.91 -2.46", "Ru 3.49 -1.78 -2.36", "Ru -1.93 2.89 -2.44", "Ru -1.95 -1.78 -2.24", "O 6.12 1.49 -1.17", "Ru -3.24 0.52 -2.26", "Ru 0.78 -1.80 -2.36", "Ru -0.64 0.51 -2.25", "Ru 4.76 0.53 -2.32", "O 3.50 -3.51 -1.20", "Ru 2.18 0.52 -2.29", "O 0.78 1.48 -1.21", "O -1.94 -3.58 -1.19"]}, "heaped": {"shape": "three-dimensional", "raised_atoms": 1, "distances_between_neighbours_ang": [3.11, 3.19, 3.2, 3.32, 3.32, 3.9], "each_atom's_nearest_in_the_slab_ang": ["Ru 2.74, Ru 2.91, Ru 2.92, O 2.92, O 3.11", "Ru 2.75, Ru 2.76, Ru 2.78", "Ru 2.76, Ru 2.90, Ru 2.91, O 3.12", "Ru 2.76, Ru 2.87, O 2.88, Ru 2.94, O 3.05", "O 2.70"], "heights_over_the_clean_slab's_highest_atom_but_H_ang": [1.25, 1.19, 1.26, 1.24, 2.67], "largest_move_of_a_slab_atom_but_H_ang": 0.11, "bader_charge_e": 1.2, "atoms'_Hirshfeld_moments_muB": [0.0, 0.0, 0.0, 0.0, 0.0], "moment_of_the_cell_muB": 0.0, "work_function_eV": 4.3, "binding_within_the_cluster_lifted_off_and_frozen_eV": 5.58, "binding_of_that_frozen_cluster_to_the_slab_eV": 10.27, "distance_to_its_periodic_image_ang": 5.2, "atoms_from_its_middle_ang": ["Bi -0.88 -2.78 -0.27", "Bi 0.18 2.82 -0.33", "Bi -2.58 0.07 -0.27", "Bi 3.01 0.05 -0.28", "Bi 0.27 -0.15 1.15"], "nearest_slab_atoms_ang": ["O 0.25 -0.18 -1.55", "Ru 0.23 -3.32 -2.72", "Ru 0.21 1.43 -2.70", "Ru 2.91 1.35 -2.71", "Ru -2.48 1.35 -2.71", "Ru -1.11 3.66 -2.62", "Ru 1.52 3.64 -2.63", "Ru 4.20 -1.07 -2.64", "O 5.61 -0.19 -1.51", "Ru -3.79 -1.05 -2.66", "Ru -2.51 -3.29 -2.63", "Ru -1.21 -1.03 -2.59", "O -2.44 -4.95 -1.47", "Ru 1.65 -1.04 -2.64"]}}, "lone_adatom": {"binding_against_the_free_atom_eV": {"r²SCAN+rVV10": 3.73, "RPBE": 3.01, "PBEsol": 4.06}, "in_r²SCAN+rVV10": {"each_atom's_nearest_in_the_slab_ang": ["Ru 2.71, Ru 2.71, Ru 2.71"], "heights_over_the_clean_slab's_highest_atom_but_H_ang": [1.15], "largest_move_of_a_slab_atom_but_H_ang": 0.11, "bader_charge_e": 0.38, "atoms'_Hirshfeld_moments_muB": [0.0], "moment_of_the_cell_muB": 0.0, "work_function_eV": 4.83}}, "free_atom's_unpaired_electrons": {"r²SCAN+rVV10": 3.0, "RPBE": 3.0, "PBEsol": 3.0}, "clean_slab_in_r²SCAN+rVV10": {"work_function_eV": 5.3}, "other_runs": "Those of the lone adatom, the clean slab and the other references are in this pair's record of two atoms, and each smaller cluster's in its own.", "notes_on_the_results": {"doubts": ["With 4 and 5 Bi a learned potential gave a lower structure that came too near its periodic image, such as an endless chain, so a larger cell may hold a lower and longer shape.", "The clean slab is magnetic in r²SCAN+rVV10, which may be an artefact, and the energies there include whatever of that magnetism the metal quenches."]}, "run_times": ["relaxations with a learned potential, and not DFT, 5 runs (73 atoms): 1 to 9 s each on one shared H100.", "search for a cluster's structures on the learned potential PET-MAD-S v1.6.0 (73 atoms): 453 s on 8 vCPUs (Intel Xeon).", "search for a cluster's structures on the learned potential PET-OMat-S v1.0.0 (73 atoms): 240 s on 8 vCPUs (Intel Xeon).", "r²SCAN+rVV10 points of a first look at a cluster, in the DFT code, 6 runs (73 atoms): 92 to 189 s each on 8 vCPUs (AMD EPYC 9755, Intel Xeon).", "r²SCAN+rVV10 points of a first look at a cluster (first steps chosen on PET-MAD-S v1.6.0, corrected to them), in the DFT code, 5 runs (73 atoms): 133 to 150 s each on 8 vCPUs (AMD EPYC 9755, Intel Xeon).", "r²SCAN+rVV10 points of a first look at a cluster (first steps chosen on PET-OMat-S v1.0.0, corrected to them), in the DFT code, 6 runs (73 atoms): 119 to 211 s each on 8 vCPUs (AMD EPYC 9755).", "r²SCAN+rVV10 points that relax a cluster, with the search for lower states (first steps chosen on PET-OMat-S v1.0.0, corrected to them), in the DFT code, 2 runs (73 atoms): 1,666 to 1,821 s each on 16 vCPUs (AMD EPYC).", "r²SCAN+rVV10 points that relax a cluster, with the search for lower states (first steps chosen on PET-MAD-S v1.6.0, corrected to them), in the DFT code (73 atoms): 3,014 s on 16 vCPUs (Intel Xeon).", "RPBE points that relax a cluster, with the search for lower states (first steps chosen on PET-OMat-S v1.0.0, corrected to them), in the DFT code, 2 runs (73 atoms): 584 to 600 s each on 16 vCPUs (Intel Xeon, Intel Xeon 6975P-C).", "PBEsol points that relax a cluster, with the search for lower states (first steps chosen on PET-OMat-S v1.0.0, corrected to them), in the DFT code, 2 runs (73 atoms): 730 to 761 s each on 16 vCPUs (AMD EPYC 9755, Intel Xeon).", "r²SCAN+rVV10 single points of a cluster lifted off its slab, with the search for lower states, in the DFT code, 2 runs (5 atoms): 445 to 1,677 s each on 8 vCPUs (AMD EPYC 9755, Intel Xeon)."]}